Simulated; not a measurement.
{"material": "P4₂/mnm MgF₂(110) on Pm-3m LaAlO₃(110)", "family": "junctions of semiconductors and insulators", "design": {"substrate": "LaAlO3 Pm-3m", "film": "MgF2", "fit": 1}, "method": "One abrupt interface between two stoichiometric slabs in vacuum, at 0 K, with the film strained to the substrate. Indices are on the axes of each space group's standard setting. Each crystal was relaxed beforehand in r²SCAN+rVV10 in VASP. The learned potential PET-MAD ranked its faces and endings, and with D3 chose the arrangement, and but for magnetic metals and some other magnets set the film's thinning and inner displacements and each slab's far face, which DFT holds as they are. r²SCAN+rVV10 in our DFT code (PAW, 480 eV, dipole correction) relaxed up to 6 Å on each side of the interface, and the same atoms of each slab alone, for up to three pairs of endings. The values are those of the pair with the highest work of separation less the cost of its two cuts, which is the potential's less what the bare slabs gain in DFT. Band edges are those of the unstrained bulk crystals in HSE06, plus any spin–orbit shift from r²SCAN in VASP, lined up by the atoms' potentials in each slab's middle, and followed to the interface along any field there.", "check_against_measurements": {"summary": "The valence offsets were compared with published measurements on 103 pairs, whatever face was measured, and the conduction offsets on 40, many of them derived from measured gaps. They were 0.91 and 0.93 eV off (root mean square). Half of the valence offsets were within 0.38 eV, but 19 missed by over 1 eV, and the worst by 3.9 eV. Sorted afterwards, those with a face that is said to be made neutral by a partly filled plane, or with a warning of a field, did no better than predicting no change, and those with a gap of over 6 eV were about 1.2 eV off. The work and the dipole are unchecked. About a fifth of the library was added after this comparison: most of its magnets, ordered alloys and semimetals, every crystal of over 24 atoms, and those with Pr, Nd or a noble gas.", "properties": {"valence offset": {"bar": "missed, with a mean error in a change of 0.92 eV, against a bar of 0.35 and 1.76 for predicting no change", "least_change_taken_as_resolved": "0.95 eV"}, "conduction offset": {"bar": "missed, with a mean error in a change of 0.70 eV, against a bar of 0.35 and 1.42 for predicting no change", "least_change_taken_as_resolved": "0.95 eV"}}}, "warnings": ["Nothing tests how far the two crystals would react in time, or whether this interface could be grown. Other faces, endings or oxygen contents can give very different values."], "caution": "Some of these results are doubtful; see the notes after them.", "substrate": {"formula": "LaAlO3", "space_group": "Pm-3m", "lattice_lengths_A": [3.775, 3.775, 3.775], "face": "(110)", "cells_in_the_ending": 1, "outer_planes_before_relaxing": "O, LaAlO at 1.3 Å, O₂ at 2.7 Å (the cut goes through a plane of O₂, and leaves it partly filled, with O)", "on_the_relaxed_bare_face": "each element's outermost atom lies at a depth of 0.0 Å for O, 0.9 Å for La and 1.1 Å for Al", "hse06_gap_eV": 4.87, "r2scan_rvv10_gap_without_spin_orbit_coupling_eV": 4.0, "spin_orbit_coupling_included": true, "bare_ionisation_energy_eV": 7.39, "bare_electron_affinity_eV": 2.52}, "film": {"formula": "MgF2", "space_group": "P4_2/mnm", "lattice_lengths_A": [4.586, 4.586, 3.027], "face": "(110)", "cells_in_the_ending": 1, "outer_planes_before_relaxing": "F, Mg₂F₂ at 1.3 Å, F at 2.6 Å", "on_the_relaxed_bare_face": "each element's outermost atom lies at a depth of 0.0 Å for F and 1.1 Å for Mg", "note": "The lattice lengths are the unstrained crystal's, and the bare levels the strained film's.", "hse06_gap_eV": 9.63, "r2scan_rvv10_gap_without_spin_orbit_coupling_eV": 8.14, "spin_orbit_coupling_included": false, "bare_ionisation_energy_eV": 11.24, "bare_electron_affinity_eV": 1.61}, "fit": "3 cells of MgF₂(110) on 3 of LaAlO₃(110), with [1-10] along [1-11], in 60.5 Å² and 213 atoms; the film is strained by +1.8% and +0.8% in the plane and −0.5% along its normal", "values": {"valence_offset_eV": -3.05, "conduction_offset_eV": 1.72, "work_of_separation_J_per_m2": 1.32, "shortest_distance_across_A": 1.84, "interface_dipole_eV": 0.8, "alignment": "straddling (type I), with the lower conduction edge in LaAlO₃ and the higher valence edge in LaAlO₃"}, "standard_errors": {}, "definitions": {"valence_offset_eV": "The film's valence edge less the substrate's.", "conduction_offset_eV": "The film's conduction edge less the substrate's.", "work_of_separation_J_per_m2": "The energy to part the interface into two relaxed slabs, with the film still strained.", "shortest_distance_across_A": "The shortest distance between an atom of the substrate and one of the film.", "interface_dipole_eV": "How far joining raises the film's levels against the substrate's, from where a common vacuum level puts them."}, "search": ["the learned potential PET-MAD, with D3's dispersion, relaxed 32 placings, and has a work of separation of 1.46 J/m² for this one", "LaAlO₃ ends, before relaxing and in one cell of its face, in O, LaAlO at 1.3 Å, O₂ at 2.7 Å (the cut goes through a plane of O₂, and leaves it partly filled, with O)", "MgF₂ ends, before relaxing and in one cell of its face, in F, Mg₂F₂ at 1.3 Å, F at 2.6 Å"], "other_endings": [], "bonding": "shortest distance across 1.84 Å (F–Al, the film's atom first); contacts within 1.17 times their covalent radii and 0.7 Å of both atoms' shortest: F–Al 3.3 per nm² at 1.84–1.85 Å, Mg–O 6.6 per nm² at 2.00–2.18 Å, F–La 3.3 per nm² at 2.30–2.49 Å", "structure": {"cell_A": [[3.775, 5.338, 0.0], [-7.55, 5.338, 0.0], [0.0, 0.0, 51.2]], "symbols": "O La Al O O O La Al O O O La Al O O O La Al O O O La Al O O O La Al O O O La Al O O O La Al O O O La Al O O O La Al O O O La Al O O O La Al O O O La Al O O O La Al O O O La Al O O O La Al O O O La Al O O O La Al O O O La Al O O O La Al O O O La Al O O F Mg Mg F F F F Mg Mg F F F F Mg Mg F F F F Mg Mg F F F F Mg Mg F F F F Mg Mg F F F F Mg Mg F F F F Mg Mg F F F F Mg Mg F F F F Mg Mg F F F F Mg Mg F F F F Mg Mg F F F F Mg Mg F F F F Mg Mg F F F F Mg Mg F F F F Mg Mg F F F F Mg Mg F F F F Mg Mg F F F", "substrate_atoms": 105, "positions_from_the_learned_potential_A": [[-5.66, 4.32, 6.8], [-3.77, 10.61, 7.77], [-1.89, 8.16, 7.88], [-3.77, 7.87, 7.7], [-1.89, 6.62, 9.01], [-1.89, 9.23, 9.33], [-3.78, 7.99, 10.51], [-5.66, 5.34, 10.48], [0.0, 0.02, 10.49], [-5.66, 4.06, 11.89], [-1.89, 6.72, 11.78], [-3.77, 5.34, 13.16], [-1.89, 8.01, 13.16], [-3.77, 8.01, 13.16], [-1.89, 6.67, 14.5], [-5.66, 4.0, 14.5], [-3.77, 8.01, 15.83], [-1.89, 5.34, 15.83], [-3.77, 5.34, 15.83], [-1.89, 9.34, 17.17], [-1.89, 6.67, 17.17], [-3.77, 5.34, 18.5], [-1.89, 8.01, 18.5], [-3.77, 8.01, 18.5], [-1.87, 6.71, 19.89], [-5.66, 4.06, 19.76], [-3.82, 8.01, 21.14], [-1.87, 5.34, 21.19], [-3.77, 5.36, 21.15], [-1.93, 9.29, 22.33], [-1.82, 6.57, 22.67], [-3.88, 5.26, 23.7], [-1.91, 8.1, 23.68], [-3.76, 7.87, 23.66], [-1.97, 9.35, 24.95], [1.89, 4.32, 6.8], [0.0, 5.28, 7.77], [1.89, 2.82, 7.88], [0.0, 2.53, 7.7], [-5.66, 6.62, 9.01], [1.89, 3.9, 9.33], [-0.0, 2.65, 10.51], [1.89, 5.34, 10.48], [0.0, 5.36, 10.49], [1.89, 4.06, 11.89], [-5.66, 6.72, 11.78], [0.0, 0.0, 13.16], [1.89, 2.67, 13.16], [0.0, 2.67, 13.16], [-5.66, 6.67, 14.5], [1.89, 4.0, 14.5], [0.0, 2.67, 15.83], [-5.66, 5.34, 15.83], [0.0, 0.0, 15.83], [1.89, 4.0, 17.17], [-5.66, 6.67, 17.17], [0.0, 0.0, 18.5], [-5.66, 8.01, 18.5], [0.0, 2.67, 18.5], [-5.66, 6.7, 19.85], [1.89, 4.03, 19.8], [-0.01, 2.66, 21.21], [-5.68, 5.34, 21.11], [-0.01, 0.02, 21.14], [1.89, 3.96, 22.42], [-5.68, 6.6, 22.56], [-3.74, 10.64, 23.81], [1.94, 2.75, 23.86], [0.01, 2.66, 23.77], [2.11, 4.21, 25.0], [-1.89, 4.32, 6.8], [-3.77, 5.28, 7.77], [-1.89, 2.82, 7.88], [0.0, 7.87, 7.7], [1.89, 6.62, 9.01], [-1.89, 3.9, 9.33], [-0.0, 7.99, 10.51], [-1.89, 5.34, 10.48], [-3.77, 5.36, 10.49], [-1.89, 4.06, 11.89], [-1.89, 1.38, 11.78], [0.0, 5.34, 13.16], [-1.89, 2.67, 13.16], [-3.77, 2.67, 13.16], [-1.89, 1.33, 14.5], [-1.89, 4.0, 14.5], [-0.0, 8.01, 15.83], [1.89, 5.34, 15.83], [0.0, 5.34, 15.83], [-1.89, 4.0, 17.17], [-1.89, 1.33, 17.17], [0.0, 5.34, 18.5], [-1.89, 2.67, 18.5], [-0.0, 8.01, 18.5], [-1.9, 1.35, 19.85], [-1.89, 4.02, 19.84], [-3.73, 2.65, 21.17], [1.89, 5.34, 21.16], [0.01, 5.33, 21.17], [-1.88, 4.0, 22.51], [1.89, 6.65, 22.56], [0.07, 5.25, 23.84], [-1.88, 2.77, 23.9], [-3.79, 2.75, 23.72], [-1.53, 4.05, 25.32], [3.05, 5.0, 44.4], [1.16, 2.33, 43.02], [1.79, 5.89, 43.27], [-0.8, 2.22, 43.22], [0.61, 4.22, 43.23], [3.04, 5.0, 41.87], [1.16, 2.33, 41.11], [3.05, 5.0, 39.9], [-0.1, 3.22, 39.83], [1.05, 4.83, 39.87], [-1.24, 1.61, 39.87], [1.16, 2.33, 38.59], [3.05, 5.0, 37.9], [1.16, 2.33, 36.63], [1.79, 5.89, 36.63], [-0.84, 2.17, 36.63], [0.65, 4.27, 36.63], [3.05, 5.0, 35.36], [1.16, 2.33, 34.67], [3.05, 5.0, 33.4], [-0.1, 3.22, 33.4], [1.05, 4.84, 33.4], [-1.24, 1.6, 33.4], [1.16, 2.33, 32.13], [3.05, 5.0, 31.44], [1.16, 2.35, 30.13], [1.78, 5.88, 30.19], [-0.82, 2.15, 30.12], [0.62, 4.27, 30.17], [2.93, 4.88, 28.93], [1.21, 2.5, 28.03], [2.81, 4.76, 26.99], [-0.21, 3.26, 26.82], [0.8, 4.97, 27.04], [-1.08, 1.51, 27.13], [-5.87, 6.88, 25.24], [0.53, 6.78, 44.4], [-1.35, 4.11, 43.02], [-0.73, 7.67, 43.27], [-3.32, 3.99, 43.22], [-1.9, 6.0, 43.23], [0.53, 6.78, 41.87], [-1.35, 4.11, 41.11], [0.53, 6.78, 39.9], [-2.61, 5.0, 39.83], [-1.47, 6.61, 39.87], [-3.75, 3.39, 39.87], [-1.36, 4.11, 38.59], [0.53, 6.78, 37.9], [-1.36, 4.11, 36.63], [-0.73, 7.67, 36.63], [-3.36, 3.95, 36.63], [-1.87, 6.05, 36.63], [0.53, 6.78, 35.36], [-1.35, 4.11, 34.67], [0.53, 6.78, 33.4], [-2.61, 5.0, 33.4], [-1.47, 6.62, 33.4], [-3.76, 3.38, 33.4], [-1.36, 4.11, 32.13], [0.53, 6.78, 31.44], [-1.36, 4.1, 30.18], [-0.73, 7.67, 30.19], [-3.35, 3.94, 30.2], [-1.85, 6.04, 30.17], [0.54, 6.83, 28.93], [-1.37, 4.08, 28.19], [0.67, 6.95, 27.02], [-2.45, 5.02, 26.91], [-1.28, 6.69, 26.6], [-3.7, 3.46, 26.96], [1.52, 6.8, 25.14], [-1.98, 8.56, 44.4], [-3.87, 5.89, 43.02], [-3.24, 9.45, 43.27], [-5.84, 5.77, 43.22], [-4.42, 7.78, 43.23], [-1.99, 8.55, 41.87], [-3.87, 5.89, 41.11], [-1.98, 8.56, 39.9], [-5.13, 6.78, 39.83], [-3.99, 8.39, 39.87], [-6.27, 5.17, 39.87], [-3.87, 5.89, 38.59], [-1.98, 8.56, 37.9], [-3.87, 5.89, 36.63], [-3.24, 9.45, 36.63], [-5.87, 5.73, 36.63], [-4.39, 7.83, 36.63], [-1.98, 8.56, 35.36], [-3.87, 5.89, 34.67], [-1.98, 8.56, 33.4], [-5.13, 6.78, 33.4], [-3.99, 8.4, 33.4], [-6.27, 5.16, 33.4], [-3.87, 5.89, 32.13], [-1.98, 8.56, 31.44], [-3.86, 5.87, 30.19], [-3.24, 9.44, 30.14], [-5.89, 5.74, 30.09], [-4.38, 7.81, 30.14], [-1.95, 8.53, 28.86], [-3.77, 5.84, 28.26], [-1.95, 8.72, 26.85], [-5.07, 6.69, 27.06], [-3.92, 8.32, 27.01], [-6.44, 5.23, 27.15], [-3.65, 6.02, 25.85]], "relaxed_positions_A": [[-5.66, 4.32, 6.8], [-3.77, 10.61, 7.77], [-1.89, 8.16, 7.88], [-3.77, 7.87, 7.7], [-1.89, 6.62, 9.01], [-1.89, 9.23, 9.33], [-3.78, 7.99, 10.51], [-5.66, 5.34, 10.48], [0.0, 0.02, 10.49], [-5.66, 4.06, 11.89], [-1.89, 6.72, 11.78], [-3.77, 5.34, 13.16], [-1.89, 8.01, 13.16], [-3.77, 8.01, 13.16], [-1.89, 6.67, 14.5], [-5.66, 4.0, 14.5], [-3.77, 8.01, 15.83], [-1.89, 5.34, 15.83], [-3.77, 5.34, 15.83], [-1.89, 9.34, 17.17], [-1.89, 6.67, 17.17], [-3.77, 5.34, 18.5], [-1.89, 8.01, 18.5], [-3.77, 8.01, 18.5], [-1.87, 6.72, 19.91], [-5.66, 4.06, 19.76], [-3.81, 8.01, 21.15], [-1.87, 5.34, 21.2], [-3.77, 5.36, 21.16], [-1.92, 9.28, 22.34], [-1.82, 6.56, 22.7], [-3.85, 5.26, 23.73], [-1.91, 8.11, 23.7], [-3.76, 7.87, 23.69], [-1.96, 9.36, 24.97], [1.89, 4.32, 6.8], [0.0, 5.28, 7.77], [1.89, 2.82, 7.88], [0.0, 2.53, 7.7], [-5.66, 6.62, 9.01], [1.89, 3.9, 9.33], [-0.0, 2.65, 10.51], [1.89, 5.34, 10.48], [0.0, 5.36, 10.49], [1.89, 4.06, 11.89], [-5.66, 6.72, 11.78], [0.0, 0.0, 13.16], [1.89, 2.67, 13.16], [0.0, 2.67, 13.16], [-5.66, 6.67, 14.5], [1.89, 4.0, 14.5], [0.0, 2.67, 15.83], [-5.66, 5.34, 15.83], [0.0, 0.0, 15.83], [1.89, 4.0, 17.17], [-5.66, 6.67, 17.17], [0.0, 0.0, 18.5], [-5.66, 8.01, 18.5], [0.0, 2.67, 18.5], [-5.67, 6.71, 19.87], [1.89, 4.03, 19.81], [-0.0, 2.65, 21.22], [-5.68, 5.34, 21.13], [-0.01, 0.02, 21.15], [1.89, 3.96, 22.44], [-5.68, 6.59, 22.59], [-3.74, 10.64, 23.83], [1.94, 2.75, 23.88], [0.01, 2.66, 23.79], [2.1, 4.22, 25.03], [-1.89, 4.32, 6.8], [-3.77, 5.28, 7.77], [-1.89, 2.82, 7.88], [0.0, 7.87, 7.7], [1.89, 6.62, 9.01], [-1.89, 3.9, 9.33], [-0.0, 7.99, 10.51], [-1.89, 5.34, 10.48], [-3.77, 5.36, 10.49], [-1.89, 4.06, 11.89], [-1.89, 1.38, 11.78], [0.0, 5.34, 13.16], [-1.89, 2.67, 13.16], [-3.77, 2.67, 13.16], [-1.89, 1.33, 14.5], [-1.89, 4.0, 14.5], [0.0, 8.01, 15.83], [1.89, 5.34, 15.83], [0.0, 5.34, 15.83], [-1.89, 4.0, 17.17], [-1.89, 1.33, 17.17], [0.0, 5.34, 18.5], [-1.89, 2.67, 18.5], [0.0, 8.01, 18.5], [-1.9, 1.36, 19.86], [-1.89, 4.02, 19.84], [-3.74, 2.64, 21.18], [1.89, 5.34, 21.17], [0.01, 5.33, 21.19], [-1.89, 4.0, 22.53], [1.9, 6.64, 22.58], [0.07, 5.26, 23.86], [-1.88, 2.77, 23.91], [-3.8, 2.73, 23.74], [-1.56, 4.08, 25.33], [3.04, 5.01, 44.43], [1.15, 2.33, 43.06], [1.78, 5.89, 43.3], [-0.81, 2.22, 43.26], [0.61, 4.22, 43.26], [3.04, 5.0, 41.9], [1.16, 2.33, 41.15], [3.04, 5.0, 39.94], [-0.1, 3.22, 39.86], [1.04, 4.84, 39.9], [-1.24, 1.61, 39.91], [1.15, 2.33, 38.63], [3.04, 5.0, 37.93], [1.15, 2.33, 36.67], [1.78, 5.89, 36.67], [-0.85, 2.17, 36.67], [0.64, 4.27, 36.67], [3.04, 5.0, 35.4], [1.15, 2.33, 34.7], [3.04, 5.0, 33.44], [-0.1, 3.22, 33.44], [1.04, 4.84, 33.44], [-1.25, 1.6, 33.44], [1.15, 2.33, 32.17], [3.04, 5.0, 31.48], [1.16, 2.36, 30.15], [1.77, 5.89, 30.22], [-0.83, 2.15, 30.17], [0.61, 4.27, 30.22], [2.91, 4.88, 28.96], [1.21, 2.51, 28.07], [2.8, 4.76, 27.01], [-0.21, 3.26, 26.83], [0.78, 4.98, 27.07], [-1.08, 1.52, 27.19], [-5.89, 6.91, 25.29], [0.53, 6.79, 44.43], [-1.36, 4.11, 43.06], [-0.74, 7.67, 43.3], [-3.33, 4.0, 43.26], [-1.91, 6.0, 43.26], [0.52, 6.78, 41.9], [-1.36, 4.11, 41.15], [0.53, 6.78, 39.94], [-2.62, 5.0, 39.86], [-1.48, 6.62, 39.9], [-3.76, 3.39, 39.91], [-1.36, 4.11, 38.63], [0.53, 6.78, 37.93], [-1.36, 4.11, 36.67], [-0.73, 7.67, 36.67], [-3.37, 3.95, 36.67], [-1.88, 6.05, 36.67], [0.52, 6.78, 35.4], [-1.36, 4.11, 34.7], [0.52, 6.78, 33.44], [-2.62, 5.0, 33.44], [-1.48, 6.62, 33.44], [-3.76, 3.38, 33.44], [-1.36, 4.11, 32.17], [0.53, 6.78, 31.48], [-1.37, 4.09, 30.21], [-0.74, 7.68, 30.22], [-3.36, 3.94, 30.25], [-1.86, 6.04, 30.21], [0.53, 6.83, 28.97], [-1.36, 4.07, 28.22], [0.68, 6.96, 27.05], [-2.46, 5.03, 26.95], [-1.28, 6.71, 26.64], [-3.72, 3.47, 27.02], [1.53, 6.8, 25.17], [-1.99, 8.56, 44.43], [-3.88, 5.89, 43.06], [-3.25, 9.45, 43.3], [-5.84, 5.78, 43.26], [-4.43, 7.78, 43.26], [-2.0, 8.56, 41.9], [-3.88, 5.89, 41.15], [-1.99, 8.56, 39.94], [-5.14, 6.78, 39.86], [-4.0, 8.4, 39.9], [-6.28, 5.17, 39.91], [-3.88, 5.89, 38.63], [-1.99, 8.56, 37.93], [-3.88, 5.89, 36.67], [-3.25, 9.45, 36.67], [-5.88, 5.73, 36.67], [-4.39, 7.83, 36.67], [-1.99, 8.56, 35.4], [-3.88, 5.89, 34.7], [-1.99, 8.56, 33.44], [-5.14, 6.78, 33.44], [-3.99, 8.4, 33.44], [-6.28, 5.16, 33.44], [-3.88, 5.89, 32.17], [-1.99, 8.56, 31.48], [-3.87, 5.88, 30.23], [-3.25, 9.44, 30.16], [-5.9, 5.75, 30.12], [-4.4, 7.81, 30.19], [-1.96, 8.53, 28.9], [-3.78, 5.84, 28.3], [-1.96, 8.72, 26.87], [-5.08, 6.69, 27.09], [-3.93, 8.32, 27.06], [-6.45, 5.24, 27.2], [-3.66, 6.02, 25.89]], "largest_force_eV_per_A": 0.019}, "notes_on_the_results": {"warnings": ["LaAlO₃'s bare levels, and so the dipole, are those of its partly filled plane, and may be far from a real surface's. So may the line-up, where the crystals hardly bond.", "The joined cell has rearranged, moving an atom of F in MgF₂ by 2.8 Å, and another search could end elsewhere.", "The crystals have begun to react or mix, and the values include that. These atoms have lost at least half of their shortest bonds to their own crystal, and are bonded to the other: 2 F of MgF₂ (from Mg to Al)."]}, "run_times": ["structure search with the learned potential PET-MAD and D3 (213 atoms): 509 s on 16 vCPUs (Intel Xeon).", "r²SCAN+rVV10 potentials and edges of a bulk crystal in our DFT code, 2 runs (5 to 6 atoms): 3 to 4 s each on 16 vCPUs (AMD EPYC).", "HSE06 band edges of a bulk crystal in our DFT code, 2 runs (5 to 6 atoms): 5 s each on 16 vCPUs (AMD EPYC, Intel Xeon).", "r²SCAN+rVV10 relaxation of a slab in our DFT code, 3 runs (105 to 213 atoms): 100 to 673 s each on 16 vCPUs (AMD EPYC).", "r²SCAN+rVV10 single point of a slab in our DFT code, 3 runs (105 to 213 atoms): 50 to 153 s each on 16 vCPUs (AMD EPYC, Intel Xeon)."]}